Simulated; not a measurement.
{"formula": "Y5AgSn3", "space_group": "P6_3/mcm", "property": "Bader charges", "method": {"name": "r²SCAN, with Bader's analysis of the density", "program": "our DFT code", "known_error": "In our tests on over 100 crystals, our DFT code's and VASP's mean charges of an element differed by 0.01 e in the median, and by about 0.3 e at most, in perchlorates, where our DFT code's match a calculation with all the electrons."}, "notes": ["Sites are numbered by element in the order of the structure's list, and are given only where an element's atoms differ by 0.05 e or more.", "A Bader charge is not an oxidation state: in a salt it's usually smaller, and in an alloy it also counts how the atoms share the space.", "Our own script averages the atoms' charges, and gives any maximum of the density on a bond between two like atoms of a non-metal or metalloid to those atoms.", "Electrons between the atoms, as in an electride, count as an atom's unless the density has a maximum there.", "The values leave out spin–orbit coupling."], "caution": "The crystal's structure or ground state is in some doubt; see the notes after the results.", "values": {"mean_charges_e": {"Y": 1.5, "Ag": -1.07, "Sn": -2.14}, "charges_of_unlike_sites_e": {"Y1": 1.39, "Y2": 1.57}, "mean_basin_volumes_Å3": {"Y": 18.1, "Ag": 27.0, "Sn": 41.5}}, "structure": {"cell": {"a": 9.177, "c": 6.637}, "sites": [["Y", "4d", "1/3", "2/3", 0], ["Y", "6g", 0.2717, 0, 0.25], ["Ag", "2b", 0, 0, 0], ["Sn", "6g", 0.6173, 0, 0.25]], "relaxed_in": "r²SCAN", "starting_structure": "a guess, made by putting other elements into another crystal's structure, and relaxing or resizing it with learned potentials"}, "ground_state": {"method": "r²SCAN", "program": "our DFT code", "energy_above_hull_meV_per_atom": 18, "magnetic_order": "ferromagnetic", "kind_of_order_is_decided_in_this_method": false}, "notes_on_the_results": {"notes": ["The remaining notes are on the crystal's structure and ground state.", "The magnetic order is undecided, since the lowest states are too close to rank with confidence. DFT often gives a metal weak moments that the real one lacks, so this one's may not be real."]}, "run_times": {"this_property": ["Our DFT code, r²SCAN single point with Bader charges, 2 runs (18 atoms, 288 k-points, spin-polarised): 58 s to 1.7 min each on 16 vCPUs (AMD EPYC)."]}}